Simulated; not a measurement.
{"formula": "Ca3Si9B36C", "space_group": "R3m", "property": "effective masses", "method": {"name": "r²SCAN without spin–orbit coupling or phonons, as the bare bands' conductivity masses, averaged over each edge's carriers at 300 K", "program": "The DFT code and BoltzTraP2 26.3.1", "known_error": "In our tests against HSE06 with spin–orbit coupling, r²SCAN's mean masses were 8% off for the electrons of 12 semiconductors and 13% off for the holes of nine, which were mostly too light."}, "notes": ["A carrier's mass is the harmonic mean over directions.", "The distance to the next band is the least at one k-point, among the states within 0.1 eV of the edge.", "Coordinates of k are in the reciprocal axes of the conventional cell.", "The remaining notes are on the crystal's structure and ground state.", "The gap in r²SCAN is typically 20 to 30% too narrow, by our tests."], "values": {"electron_mass_mₑ": 0.64, "electron_masses_by_direction_mₑ": {"in the ab plane": 0.46, "along c": 2.9}, "electron_density_of_states_mass_mₑ": 1.1, "effective_density_of_conduction_states_at_300_K_per_cm3": 2.9e+19, "conduction_bottom_at": "Γ", "distance_to_the_next_conduction_band_eV": 0.34, "hole_mass_mₑ": 0.87, "hole_masses_by_direction_mₑ": {"in the ab plane": 0.97, "along c": 0.72}, "hole_density_of_states_mass_mₑ": 1.9, "effective_density_of_valence_states_at_300_K_per_cm3": 6.7e+19, "valence_top_at": "zone-boundary point k = (0.5, 0, 0.5)", "distance_to_the_next_valence_band_eV": 0.27}, "structure": {"cell": {"a": 10.146, "c": 16.558}, "sites": [["Ca", "9b", 0.1661, 0.8339, 0], ["Si", "3a", 0, 0, 0.0945], ["Si", "3a", 0, 0, 0.2364], ["Si", "3a", 0, 0, 0.7116], ["Si", "9b", 0.1325, 0.8675, 0.2728], ["Si", "9b", 0.1999, 0.8001, 0.7288], ["B", "9b", 0.0858, 0.9142, 0.5632], ["B", "9b", 0.1432, 0.8568, 0.3982], ["B", "9b", 0.1855, 0.8145, 0.6034], ["B", "9b", 0.2366, 0.7634, 0.4367], ["B", "18c", 0.0007, 0.1783, 0.8642], ["B", "18c", 0.0069, 0.2952, 0.5518], ["B", "18c", 0.0393, 0.3631, 0.4505], ["B", "18c", 0.1603, 0.4908, 0.1356], ["C", "3a", 0, 0, 0.6006]], "relaxed_in": "r²SCAN", "starting_structure": "a guess, made by putting other elements into another crystal's structure, and relaxing or resizing it with learned potentials"}, "ground_state": {"method": "r²SCAN", "program": "dft", "energy_above_hull_meV_per_atom": 0, "magnetic_order": "none"}, "run_times": {"this_property": ["r²SCAN single point with band energies, 5 runs (49 atoms, 3×3×3 k-mesh): from 18 s (bands at 19 k-points) to 1.9 min (bands at 256 k-points) on 16 vCPUs (AMD EPYC), summing to 6.2 min.", "r²SCAN single point with band energies (49 atoms, 3×3×3 k-mesh, bands at 1 k-point): 21 s on 4 vCPUs (AMD EPYC).", "BoltzTraP2, band interpolation and Boltzmann transport (49 atoms, 6 bands, 365 irreducible k-points): 4 s on 4 vCPUs (AMD EPYC).", "Together these used 1.7 vCPU-hours."]}}